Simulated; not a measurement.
{"formula": "RbZn4Sb3O12", "space_group": "R3", "property": "band gap", "method": {"name": "HSE06, without phonons or spin–orbit coupling, but for the values that name the coupling", "program": "dft", "known_error": "In our tests on 31 oxides and halides of Zn, Cd, Ga, In, Ge, Sn or Sb, HSE06's gap was nearly always narrower than the measured one, by 0.55 eV on average."}, "notes": ["The change that spin–orbit coupling makes to the gap is from HSE06 made self-consistent with it.", "Coordinates of k are in the reciprocal axes of the conventional cell."], "values": {"band_gap_eV": 3.65, "gap_type": "indirect", "valence_top_at": "zone-boundary point k = (0.5, 0.5, 0)", "conduction_bottom_at": "Γ", "least_direct_gap_eV": 3.85, "least_direct_gap_at": "Γ", "band_gap_with_spin_orbit_eV": 3.65, "least_direct_gap_with_spin_orbit_eV": 3.85}, "structure": {"cell": {"a": 10.936, "c": 7.319}, "sites": [["Rb", "3a", 0, 0, -0.0033], ["Zn", "3a", 0, 0, 0.4811], ["Zn", "9b", 0.1163, 0.3645, 0.8875], ["Sb", "9b", 0.0171, 0.5723, 0.1332], ["O", "9b", 0.0164, 0.6084, 0.636], ["O", "9b", 0.0553, 0.1816, 0.3333], ["O", "9b", 0.1235, 0.3862, 0.6205], ["O", "9b", 0.1791, 0.6942, 0.3024]], "relaxed_in": "r²SCAN", "starting_structure": "a guess, made by putting other elements into another crystal's structure, and relaxing or resizing it with learned potentials"}, "ground_state": {"method": "r²SCAN", "program": "dft", "energy_above_hull_meV_per_atom": 0, "band_gap_eV": 2.46, "band_gap_with_spin_orbit_eV": 2.46, "magnetic_order": "none"}, "run_times": {"this_property": ["HSE06 single point with band energies, 2 runs (20 atoms, bands at 2 k-points): 42 s (3×3×3 k-mesh) and 80 s (54 k-points) on 16 vCPUs (Intel Xeon).", "HSE06+SOC single point with band energies (20 atoms, 3×3×3 k-mesh, bands at 2 k-points): 3.0 min on 32 vCPUs (Intel Xeon).", "Together these used 2.1 vCPU-hours."]}}